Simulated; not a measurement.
{"formula": "Gd6MoO12", "space_group": "R-3", "property": "altermagnetism and spin splitting", "method": {"name": "r²SCAN", "program": "dft", "known_error": "Its classing of a given order agreed with a second analysis for all 137 antiferromagnets in our tests, so it is as sure as the calculated order and structure."}, "notes": ["These values belong to the calculated collinear order, which may well not be the real one, and another order would have others.", "The remaining notes are on the crystal's structure and ground state.", "The gap in r²SCAN is typically 20 to 30% too narrow, by our tests.", "r²SCAN can choose the wrong magnetic order, or give one to a crystal that really has none."], "values": {"is_altermagnet": false, "largest_spin_moment_within_a_sphere_μB": 6.83}, "structure": {"cell": {"a": 9.884, "c": 9.473}, "sites": [["Gd", "18f", 0.0445, 0.2563, 0.6447], ["Mo", "3a", 0, 0, 0], ["O", "18f", 0.0342, 0.2243, 0.4014], ["O", "18f", 0.0392, 0.1812, 0.8895]], "relaxed_in": "r²SCAN", "starting_structure": "a guess, made by putting other elements into another crystal's structure, and relaxing or resizing it with learned potentials"}, "ground_state": {"method": "r²SCAN", "program": "dft", "energy_above_hull_meV_per_atom": 0, "magnetic_order": "antiferromagnetic"}, "notes_on_the_results": {"notes": ["In the calculated order, spins are opposed in all of the Gd–Gd pairs at 3.61 Å and in 3/5 at 3.64 Å. The real crystal's pattern can be another.", "It isn't an altermagnet, since an inversion takes one spin's atoms to the other's, which makes the two spins' bands the same at every k-point. None of the orders that were searched is one."]}}